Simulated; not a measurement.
{"property": "nucleation of a metal on a surface: a small cluster, flat against heaped", "metal": "Sb", "atoms": 3, "substrate": "monolayer WSe₂", "series": ["Sb clusters on monolayer WSe₂, by the number of atoms", "Clusters of 3 atoms on monolayer WSe₂, by the metal", "Clusters of 3 Sb atoms, by the substrate"], "slab": "It's one free-standing layer. Its cell has 48 atoms.", "method": "Plane-wave PAW DFT in our DFT code, with a dipole correction, a 2×2 k-mesh and 0.03 eV of Gaussian smearing, from which the energies are extrapolated to none. r²SCAN+rVV10 (cutoff 450 eV) chose the structures. PBEsol (420 eV) and rev-vdW-DF2 (420 eV) relaxed those again wherever they give a value, with no wider search. Each of these has its own lattice constant. In our DFT code each final energy had a search for lower electronic states with collinear spins, which doesn't try every magnetic order. There is no spin–orbit, zero-point or thermal term, and no vibrations were calculated. The free atom is in each method's lowest state, which needn't be the real atom's.", "search": "The learned potentials PET-MAD-S v1.6.0 and PET-OMat-S v1.0.0 (with D3) and a third one relaxed 370 random, grown and altered starts, and any that split or came within 4.3 Å of its periodic image was dropped. r²SCAN+rVV10 at 450 eV on a 1×1 k-mesh shifted off Γ began to relax 11 of their low structures, and went on with 8, of which 5 had the full settings. A potential also chose some of the relaxations' steps, but every structure here ends on DFT's own forces (at most 0.06 eV/Å, or 0.08 in the other relaxed methods).", "definitions": "A cluster is heaped if an atom sits on top of others, or stands over 1.2 Å above one and clearly further from the slab, so an upright one counts. Any other is called flat, and can be tilted, puckered or even three-dimensional. Either may be a saddle. One under which a bond of the slab has parted counts apart, as reacted. Reactions, alloying and defects weren't searched for. But for their difference, the energies are of the lower of flat and heaped, and a positive binding is a gain.", "known_errors": "This method missed our own marks against measurements. In r²SCAN+rVV10, dimers' binding on metals had a median error of 47% (0.09 eV; always guessing the measured median gives 34%), too strong in 6 of 14, with the right sign in 10 of 11 changes over 0.1 eV. Lone atoms' binding, nearly all on metals, had a median error of 26% (0.53 eV; always guessing the measured median gives 15%), too strong in 21 of 26, with the right sign in 48 of 62 changes over 0.1 eV. Whether the flat cluster of six is the lower gave the observed wetting in 50 of 59 pairs, and wrongly said 'wets' in 9 and 'does not wet' in 0, while guessing that metals alone are wetted gets 50. No nitride, silica or passivated face was among these. A search of twice the effort from another seed, on 25 random pairs of this sort, ended over 0.1 eV lower for 8 of 129 structures and as much higher for 1 (by at most 1.2 eV, or 11% of that one's binding against free atoms). It found 6 forms that the first hadn't, and missed 3. With a denser mesh (and a metal one layer thicker) or a wider sheet, the binding per atom of 12 clusters of four against free atoms moved by at most 0.09 eV (2%). Heaped less flat moved by at most 0.11 eV (10% of its mean size), but for one case whose new search missed the lowest heap, by 2.0 eV.", "energies_eV": {"heaped less flat, for the whole cluster (positive if flat is lower)": {"r²SCAN+rVV10": 0.2}, "binding per atom, against lone adatoms": {"r²SCAN+rVV10": 1.68, "PBEsol": 1.93, "rev-vdW-DF2": 1.8}, "binding of the last atom, against a lone adatom": {"r²SCAN+rVV10": 2.38, "PBEsol": 2.61, "rev-vdW-DF2": 2.34}, "binding per atom, against free atoms": {"r²SCAN+rVV10": 1.93, "PBEsol": 2.17, "rev-vdW-DF2": 2.1}}, "agreement_on_the_sign": {"binding per atom, against lone adatoms": "all 3 methods agree"}, "changes_of_form": ["In PBEsol the heaped cluster became flat.", "In rev-vdW-DF2 the heaped cluster became flat."], "structures_in_r²SCAN+rVV10": {"surface_cell_ang": [[13.2, 0.0], [6.6, 11.43]], "flat": {"shape": "planar", "raised_atoms": 0, "distances_between_neighbours_ang": [2.71, 2.71, 2.85], "each_atom's_nearest_in_the_slab_ang": ["Se 3.69", "Se 3.65", "Se 3.59"], "heights_over_the_clean_slab's_highest_atom_but_H_ang": [3.3, 3.4, 3.5], "largest_move_of_a_slab_atom_but_H_ang": 0.01, "bader_charge_e": 0.09, "atoms'_Hirshfeld_moments_muB": [0.5, 0.6, -0.3], "moment_of_the_cell_muB": 1.0, "highest_filled_and_lowest_empty_level_on_the_mesh_from_the_vacuum_eV": [-4.72, -3.88], "binding_within_the_cluster_lifted_off_and_frozen_eV": 5.18, "binding_of_that_frozen_cluster_to_the_slab_eV": 0.61, "distance_to_its_periodic_image_ang": 10.7, "atoms_from_its_middle_ang": ["Sb 0.75 1.43 -0.10", "Sb -1.61 -0.16 0.00", "Sb 0.86 -1.27 0.10"], "nearest_slab_atoms_ang": ["Se 0.88 -2.02 -3.41", "Se -0.77 0.85 -3.41", "Se 2.54 0.85 -3.40", "Se -2.42 -2.01 -3.40", "Se 0.88 3.70 -3.40"]}, "heaped": {"shape": "planar", "raised_atoms": 1, "distances_between_neighbours_ang": [2.71, 2.72, 2.86], "each_atom's_nearest_in_the_slab_ang": ["Se 3.81", "Se 3.73", "Se 5.92"], "heights_over_the_clean_slab's_highest_atom_but_H_ang": [3.34, 3.6, 5.75], "largest_move_of_a_slab_atom_but_H_ang": 0.01, "bader_charge_e": 0.05, "atoms'_Hirshfeld_moments_muB": [0.6, 0.6, -0.3], "moment_of_the_cell_muB": 1.0, "highest_filled_and_lowest_empty_level_on_the_mesh_from_the_vacuum_eV": [-4.69, -3.79], "binding_within_the_cluster_lifted_off_and_frozen_eV": 5.18, "binding_of_that_frozen_cluster_to_the_slab_eV": 0.41, "distance_to_its_periodic_image_ang": 10.8, "atoms_from_its_middle_ang": ["Sb -1.19 -0.64 -0.89", "Sb 1.24 0.84 -0.63", "Sb -0.05 -0.20 1.52"], "nearest_slab_atoms_ang": ["Se 2.07 1.31 -4.24", "Se 0.42 -1.54 -4.23", "Se -2.89 -1.55 -4.23", "Se -1.24 1.32 -4.23"]}}, "lone_adatom": {"binding_against_the_free_atom_eV": {"r²SCAN+rVV10": 0.25, "PBEsol": 0.24, "rev-vdW-DF2": 0.3}, "in_r²SCAN+rVV10": {"each_atom's_nearest_in_the_slab_ang": ["Se 3.72"], "heights_over_the_clean_slab's_highest_atom_but_H_ang": [3.2], "largest_move_of_a_slab_atom_but_H_ang": 0.0, "bader_charge_e": 0.05, "atoms'_Hirshfeld_moments_muB": [2.7], "moment_of_the_cell_muB": 3.0, "highest_filled_and_lowest_empty_level_on_the_mesh_from_the_vacuum_eV": [-5.35, -3.6]}}, "free_atom's_unpaired_electrons": {"r²SCAN+rVV10": 3.0, "PBEsol": 3.0, "rev-vdW-DF2": 3.0, "HSE06+D3(BJ)": 3.0, "r²SCAN+rVV10 in VASP": 3.0}, "clean_slab_in_r²SCAN+rVV10": {"band_edges_from_the_vacuum_on_a_3x3_mesh_through_Gamma_eV": [-5.35, -3.64]}, "other_runs": "Those of the lone adatom, the clean slab and the other references are in this pair's record of two atoms, and each smaller cluster's in its own.", "run_times": ["relaxations with a learned potential, and not DFT, 4 runs (51 atoms): 1 to 15 s each on one shared H100.", "search for a cluster's structures on the learned potential PET-MAD-S v1.6.0 (51 atoms): 422 s on 8 vCPUs (AMD EPYC).", "search for a cluster's structures on the learned potential PET-OMat-S v1.0.0 (51 atoms): 219 s on 8 vCPUs (AMD EPYC).", "r²SCAN+rVV10 points of a first look at a cluster, in our DFT code, 3 runs (51 atoms): 89 to 206 s each on 8 vCPUs (AMD EPYC, AMD EPYC 9755, Intel Xeon).", "r²SCAN+rVV10 points of a first look at a cluster (first steps chosen on PET-MAD-S v1.6.0, corrected to them), in our DFT code, 4 runs (51 atoms): 100 to 231 s each on 8 vCPUs (AMD EPYC, Intel Xeon).", "r²SCAN+rVV10 points of a first look at a cluster (first steps chosen on PET-OMat-S v1.0.0, corrected to them), in our DFT code, 4 runs (51 atoms): 126 to 288 s each on 8 vCPUs (AMD EPYC, Intel Xeon).", "r²SCAN+rVV10 points that relax a cluster (first steps chosen on PET-OMat-S v1.0.0, corrected to them), in our DFT code, 4 runs (51 atoms): 58 to 377 s each on 8 vCPUs (AMD EPYC, AMD EPYC 9755).", "r²SCAN+rVV10 points that relax a cluster (first steps chosen on PET-MAD-S v1.6.0, corrected to them), in our DFT code, 2 runs (51 atoms): 194 to 478 s each on 8 vCPUs (AMD EPYC 9755, Intel Xeon).", "r²SCAN+rVV10 points that relax a cluster, with the search for lower states, in our DFT code (51 atoms): 432 s on 16 vCPUs (Intel Xeon).", "r²SCAN+rVV10 points that relax a cluster, with the search for lower states (first steps chosen on PET-OMat-S v1.0.0, corrected to them), in our DFT code, 2 runs (51 atoms): 528 to 1,577 s each on 16 vCPUs (AMD EPYC, Intel Xeon).", "r²SCAN+rVV10 points that relax a cluster, with the search for lower states (first steps chosen on PET-MAD-S v1.6.0, corrected to them), in our DFT code, 2 runs (51 atoms): 214 to 858 s each on 16 vCPUs (AMD EPYC, Intel Xeon).", "PBEsol points that relax a cluster, with the search for lower states, in our DFT code (51 atoms): 218 s on 16 vCPUs (AMD EPYC).", "rev-vdW-DF2 points that relax a cluster, with the search for lower states, in our DFT code (51 atoms): 230 s on 16 vCPUs (Intel Xeon).", "r²SCAN+rVV10 single points of a cluster lifted off its slab, with the search for lower states, in our DFT code, 2 runs (3 atoms): 59 to 147 s each on 8 vCPUs (AMD EPYC 9755, Intel Xeon).", "PBEsol points that relax a cluster, with the search for lower states (first steps chosen on PET-MAD-S v1.6.0, corrected to them), in our DFT code (51 atoms): 265 s on 16 vCPUs (AMD EPYC).", "rev-vdW-DF2 points that relax a cluster, with the search for lower states (first steps chosen on PET-MAD-S v1.6.0, corrected to them), in our DFT code (51 atoms): 1,121 s on 16 vCPUs (AMD EPYC 9755)."]}